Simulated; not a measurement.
{"series": "Wet etching by H₂F₃⁻, with 3 further water molecules: Si(OH)₂R–NHSiH₃", "what_changes": "the group R on the centre", "about": "These values are gathered from the members' own records, and the series may have further members that aren't given here. A pair of members is compared in the methods that have both. The methods disagree on it if two put it in opposite orders, each by more than any stated margin, and it's otherwise too close to tell if one is within that margin. Signs are counted likewise. A percentage is null where the mean size is within the margin. Agreement between methods doesn't show that they're right.", "quantities": [{"quantity": "the free-energy barrier at 25 °C, in kJ/mol, as the largest rise from the separate reactants, their complex or an intermediate", "methods_and_checks": ["Each cluster is a free molecule, whose name gives the bond that breaks after a dash, or as atoms 1 and 2 of its SMILES, and one step's rate isn't a film's etch rate. The functionals' values are def2-TZVPD single points by PySCF 2.15.1, in SMD water unless another continuum is named, on B3LYP-D4's structures, which a learned potential proposed, and with B3LYP-D4's vibrations. Any CCSD(T) is Psi4 1.11's DLPNO, with MP2's correction to the basis limit and ωB97M-V's solvation. The separate reactants are the cluster alone, and the etchant with its waters, each at 1 mol/L but for water, which is pure. Every method's barrier is along the path whose top is the lowest found by ωB97M-V, though it may start from a minimum beside that path, and every method's highest free energy is on that same path, which needn't be the lowest by the other methods. These calculations missed their check against measurements. ωB97M-V's barriers are 13 kJ/mol (17%) off on average for molecules in water, and order 49 of 53 clearly different pairs rightly, but its differences are about as far off as the measured ones are large. Against films' etch rates it's 27 kJ/mol (30%) off for Si, Ge and their compounds, and 44 (54%) too low for metals' oxides. It orders only 24 of 35 clear pairs of films rightly, and wrongly makes nitride faster than silica in dilute HF, and Ge slower than Si in H₂O₂."], "members": [{"member": "SiH(OH)₂–NHSiH₃", "note": "Associative.", "ωB97M-V": 46.7, "PBE0-D3(BJ)": 47.7, "r²SCAN-D4": 38.2, "LC-ωPBE-D3(BJ)": 50.4, "ωB97M-V in C-PCM": 53.3}, {"member": "Si(CH₃)(OH)₂–NHSiH₃", "note": "Associative.", "ωB97M-V": 51.9, "PBE0-D3(BJ)": 61.3, "r²SCAN-D4": 49.9, "LC-ωPBE-D3(BJ)": 59.1, "ωB97M-V in C-PCM": 66.9}, {"member": "Si(CH₂SiH₃)(OH)₂–NHSiH₃", "note": "Associative.", "ωB97M-V": 53.6, "PBE0-D3(BJ)": 59.2, "r²SCAN-D4": 46.0, "LC-ωPBE-D3(BJ)": 61.2, "ωB97M-V in C-PCM": 63.5}, {"member": "SiCl(OH)₂–NHSiH₃", "note": "Associative.", "ωB97M-V": 33.5, "PBE0-D3(BJ)": 37.8, "r²SCAN-D4": 29.3, "LC-ωPBE-D3(BJ)": 41.0, "ωB97M-V in C-PCM": 38.1}, {"member": "Si(OPO(OH)₂)(OH)₂–NHSiH₃", "note": "Associative.", "ωB97M-V": 17.4, "PBE0-D3(BJ)": 28.4, "r²SCAN-D4": 22.6, "LC-ωPBE-D3(BJ)": 22.7, "ωB97M-V in C-PCM": 17.5}, {"member": "Si(OSi(OH)₃)(OH)₂–NHSiH₃", "note": "Associative.", "ωB97M-V": 33.9, "PBE0-D3(BJ)": 36.1, "r²SCAN-D4": 24.7, "LC-ωPBE-D3(BJ)": 41.7, "ωB97M-V in C-PCM": 40.6}], "agreement": {"margin": 4.0, "all methods": {"on_each_member's_sign": {"agree": 6, "disagree": 0}, "on_each_pair's_order": {"agree": 12, "disagree": 0, "too_close_to_tell": 3}}, "PBE0-D3(BJ) against ωB97M-V": {"on_each_member's_sign": {"agree": 6, "disagree": 0}, "on_each_pair's_order": {"agree": 13, "disagree": 0, "too_close_to_tell": 2}, "mean_difference": 5.58, "mean_absolute_difference_as_percent_of_the_mean_size": 14.1, "mean_absolute_difference_in_changes_between_members_as_percent_of_their_mean_size": 29.3}, "r²SCAN-D4 against ωB97M-V": {"on_each_member's_sign": {"agree": 6, "disagree": 0}, "on_each_pair's_order": {"agree": 12, "disagree": 0, "too_close_to_tell": 3}, "mean_difference": -4.38, "mean_absolute_difference_as_percent_of_the_mean_size": 15.5, "mean_absolute_difference_in_changes_between_members_as_percent_of_their_mean_size": 38.1}, "LC-ωPBE-D3(BJ) against ωB97M-V": {"on_each_member's_sign": {"agree": 6, "disagree": 0}, "on_each_pair's_order": {"agree": 13, "disagree": 0, "too_close_to_tell": 2}, "mean_difference": 6.52, "mean_absolute_difference_as_percent_of_the_mean_size": 16.5, "mean_absolute_difference_in_changes_between_members_as_percent_of_their_mean_size": 11.1}, "ωB97M-V in C-PCM against ωB97M-V": {"on_each_member's_sign": {"agree": 6, "disagree": 0}, "on_each_pair's_order": {"agree": 13, "disagree": 0, "too_close_to_tell": 2}, "mean_difference": 7.15, "mean_absolute_difference_as_percent_of_the_mean_size": 18.1, "mean_absolute_difference_in_changes_between_members_as_percent_of_their_mean_size": 36.3}}}, {"quantity": "the path's highest free energy above the separate reactants at 25 °C, in kJ/mol", "methods_and_checks": ["Each cluster is a free molecule, whose name gives the bond that breaks after a dash, or as atoms 1 and 2 of its SMILES, and one step's rate isn't a film's etch rate. The functionals' values are def2-TZVPD single points by PySCF 2.15.1, in SMD water unless another continuum is named, on B3LYP-D4's structures, which a learned potential proposed, and with B3LYP-D4's vibrations. Any CCSD(T) is Psi4 1.11's DLPNO, with MP2's correction to the basis limit and ωB97M-V's solvation. The separate reactants are the cluster alone, and the etchant with its waters, each at 1 mol/L but for water, which is pure. Every method's barrier is along the path whose top is the lowest found by ωB97M-V, though it may start from a minimum beside that path, and every method's highest free energy is on that same path, which needn't be the lowest by the other methods. These calculations missed their check against measurements. ωB97M-V's barriers are 13 kJ/mol (17%) off on average for molecules in water, and order 49 of 53 clearly different pairs rightly, but its differences are about as far off as the measured ones are large. Against films' etch rates it's 27 kJ/mol (30%) off for Si, Ge and their compounds, and 44 (54%) too low for metals' oxides. It orders only 24 of 35 clear pairs of films rightly, and wrongly makes nitride faster than silica in dilute HF, and Ge slower than Si in H₂O₂."], "members": [{"member": "SiH(OH)₂–NHSiH₃", "ωB97M-V": 46.7, "PBE0-D3(BJ)": 47.7, "r²SCAN-D4": 38.2, "LC-ωPBE-D3(BJ)": 50.4, "ωB97M-V in C-PCM": 53.3}, {"member": "Si(CH₃)(OH)₂–NHSiH₃", "ωB97M-V": 51.9, "PBE0-D3(BJ)": 61.3, "r²SCAN-D4": 49.9, "LC-ωPBE-D3(BJ)": 59.1, "ωB97M-V in C-PCM": 66.9}, {"member": "Si(CH₂SiH₃)(OH)₂–NHSiH₃", "ωB97M-V": 53.6, "PBE0-D3(BJ)": 59.2, "r²SCAN-D4": 46.0, "LC-ωPBE-D3(BJ)": 61.2, "ωB97M-V in C-PCM": 63.5}, {"member": "SiCl(OH)₂–NHSiH₃", "ωB97M-V": 33.5, "PBE0-D3(BJ)": 37.8, "r²SCAN-D4": 27.4, "LC-ωPBE-D3(BJ)": 41.0, "ωB97M-V in C-PCM": 38.1}, {"member": "Si(OPO(OH)₂)(OH)₂–NHSiH₃", "ωB97M-V": 5.8, "PBE0-D3(BJ)": 2.8, "r²SCAN-D4": -11.6, "LC-ωPBE-D3(BJ)": 8.6, "ωB97M-V in C-PCM": 12.6}, {"member": "Si(OSi(OH)₃)(OH)₂–NHSiH₃", "ωB97M-V": 33.9, "PBE0-D3(BJ)": 36.1, "r²SCAN-D4": 21.6, "LC-ωPBE-D3(BJ)": 41.7, "ωB97M-V in C-PCM": 40.6}], "agreement": {"margin": 4.0, "all methods": {"on_each_member's_sign": {"agree": 5, "disagree": 1}, "on_each_pair's_order": {"agree": 13, "disagree": 0, "too_close_to_tell": 2}}, "PBE0-D3(BJ) against ωB97M-V": {"on_each_member's_sign": {"agree": 5, "disagree": 0, "too_close_to_tell": 1}, "on_each_pair's_order": {"agree": 13, "disagree": 0, "too_close_to_tell": 2}, "mean_difference": 3.25, "mean_absolute_difference_as_percent_of_the_mean_size": 11.3, "mean_absolute_difference_in_changes_between_members_as_percent_of_their_mean_size": 25.4}, "r²SCAN-D4 against ωB97M-V": {"on_each_member's_sign": {"agree": 5, "disagree": 1}, "on_each_pair's_order": {"agree": 13, "disagree": 0, "too_close_to_tell": 2}, "mean_difference": -8.98, "mean_absolute_difference_as_percent_of_the_mean_size": 23.9, "mean_absolute_difference_in_changes_between_members_as_percent_of_their_mean_size": 31.4}, "LC-ωPBE-D3(BJ) against ωB97M-V": {"on_each_member's_sign": {"agree": 6, "disagree": 0}, "on_each_pair's_order": {"agree": 13, "disagree": 0, "too_close_to_tell": 2}, "mean_difference": 6.1, "mean_absolute_difference_as_percent_of_the_mean_size": 16.2, "mean_absolute_difference_in_changes_between_members_as_percent_of_their_mean_size": 12.1}, "ωB97M-V in C-PCM against ωB97M-V": {"on_each_member's_sign": {"agree": 6, "disagree": 0}, "on_each_pair's_order": {"agree": 13, "disagree": 0, "too_close_to_tell": 2}, "mean_difference": 8.27, "mean_absolute_difference_as_percent_of_the_mean_size": 22.0, "mean_absolute_difference_in_changes_between_members_as_percent_of_their_mean_size": 20.2}}}]}